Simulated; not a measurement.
{"series": "Core-level shifts of the host's atoms around an interstitial guest next to an interstitial H in Hf₀.₅Zr₀.₅O₂ in hafnia's polar orthorhombic form, with Hf and Zr in alternate (001) planes", "what_changes": "the guest and the charge, and with them at times the shape or the kind of site", "about": "These values are gathered from the members' own records, and the series may have further members that aren't given here. A pair of members is compared in the methods that have both. The methods disagree on it if two put it in opposite orders, each by more than any stated margin, and it's otherwise too close to tell if one is within that margin. Signs are counted likewise. A percentage is null where the mean size is within the margin. Agreement between methods doesn't show that they're right.", "quantities": [{"quantity": "the Zr 3d shift of the defect's own Zr, or else of the one whose bonds it changes most, or if our count of bonds finds none, of the one within 5.5 Å that has the largest initial-state shift, against its own site in the perfect crystal (or, if it's on none, the mean of the sites), in eV", "methods_and_checks": ["Each is a ΔSCF shift in VASP, with a whole core hole, on r²SCAN's structure in a cell of 144 sites, and is positive for a higher binding energy. A small v is a vacancy. This method missed its lab check: r²SCAN's shifts of hosts' atoms were a mean 56% off those measured for the same bonds at surfaces, at interfaces and in films, mostly too large at charged defects and too small at neutral ones, and its shifts of guests were 89% off. That of Si–H in silicon had the wrong sign, and no metal's line was checked."], "members": [{"member": "H_i–H_i(-2)", "note": "The Zr is on or near a site of its own, 1.9 Å from the nearest part of the defect, and has 2 H at 1.91 to 1.96 Å and 7 O at 2.09 to 2.75 Å.", "r²SCAN": -0.73, "HSE06": -0.79, "PBEsol": -0.72}, {"member": "H_i–H_i(0)", "note": "The Zr is on or near a site of its own, 2.1 Å from the nearest part of the defect, and has 7 O at 2.07 to 2.37 Å and 2 H at 2.08 to 2.30 Å.", "r²SCAN": 0.08, "HSE06": 0.09, "PBEsol": 0.05}], "agreement": {"margin": 0.1, "all methods": {"on_each_member's_sign": {"agree": 1, "disagree": 0, "too_close_to_tell": 1}, "on_each_pair's_order": {"agree": 1, "disagree": 0}}, "HSE06 against r²SCAN": {"on_each_member's_sign": {"agree": 1, "disagree": 0, "too_close_to_tell": 1}, "on_each_pair's_order": {"agree": 1, "disagree": 0}, "mean_difference": -0.025, "mean_absolute_difference_as_percent_of_the_mean_size": 8.6, "mean_absolute_difference_in_changes_between_members_as_percent_of_their_mean_size": 8.6}, "PBEsol against r²SCAN": {"on_each_member's_sign": {"agree": 1, "disagree": 0, "too_close_to_tell": 1}, "on_each_pair's_order": {"agree": 1, "disagree": 0}, "mean_difference": -0.01, "mean_absolute_difference_as_percent_of_the_mean_size": 4.9, "mean_absolute_difference_in_changes_between_members_as_percent_of_their_mean_size": 4.9}}}, {"quantity": "the O 1s shift of any O that is bonded to H, or else of the defect's own O, or else of the one whose bonds it changes most, or if our count of bonds finds none, of the one within 5.5 Å that has the largest initial-state shift, against its own site in the perfect crystal (or, if it's on none, the mean of the sites), in eV", "methods_and_checks": ["Each is a ΔSCF shift in VASP, with a whole core hole, on r²SCAN's structure in a cell of 144 sites, and is positive for a higher binding energy. A small v is a vacancy. This method missed its lab check: r²SCAN's shifts of hosts' atoms were a mean 56% off those measured for the same bonds at surfaces, at interfaces and in films, mostly too large at charged defects and too small at neutral ones, and its shifts of guests were 89% off. That of Si–H in silicon had the wrong sign, and no metal's line was checked."], "members": [{"member": "H_i–H_i(-2)", "note": "The O is on or near a site of its own, 2.2 Å from the nearest part of the defect, and has 2 Hf at 2.05 to 2.44 Å, 2 Zr at 2.09 to 2.33 Å and 2 O at 2.45 to 2.50 Å.", "r²SCAN": -0.48, "HSE06": -0.47, "PBEsol": -0.41}, {"member": "H_i–H_i(0)", "note": "The O is on or near a site of its own, 2.3 Å from the nearest part of the defect, and has 2 Hf at 2.14 to 2.32 Å and 2 Zr at 2.18 to 2.20 Å. It was chosen for its initial-state shift.", "r²SCAN": -0.17, "HSE06": -0.17, "PBEsol": -0.17}], "agreement": {"margin": 0.1, "all methods": {"on_each_member's_sign": {"agree": 2, "disagree": 0}, "on_each_pair's_order": {"agree": 1, "disagree": 0}}, "HSE06 against r²SCAN": {"on_each_member's_sign": {"agree": 2, "disagree": 0}, "on_each_pair's_order": {"agree": 1, "disagree": 0}, "mean_difference": 0.005, "mean_absolute_difference_as_percent_of_the_mean_size": 1.5, "mean_absolute_difference_in_changes_between_members_as_percent_of_their_mean_size": 3.2}, "PBEsol against r²SCAN": {"on_each_member's_sign": {"agree": 2, "disagree": 0}, "on_each_pair's_order": {"agree": 1, "disagree": 0}, "mean_difference": 0.035, "mean_absolute_difference_as_percent_of_the_mean_size": 10.8, "mean_absolute_difference_in_changes_between_members_as_percent_of_their_mean_size": 22.6}}}, {"quantity": "the Hf 4f shift of the defect's own Hf, or else of the one whose bonds it changes most, or if our count of bonds finds none, of the one within 5.5 Å that has the largest initial-state shift, against its own site in the perfect crystal (or, if it's on none, the mean of the sites), in eV", "methods_and_checks": ["Each is a ΔSCF shift in VASP, with a whole core hole, on r²SCAN's structure in a cell of 144 sites, and is positive for a higher binding energy. A small v is a vacancy. This method missed its lab check: r²SCAN's shifts of hosts' atoms were a mean 56% off those measured for the same bonds at surfaces, at interfaces and in films, mostly too large at charged defects and too small at neutral ones, and its shifts of guests were 89% off. That of Si–H in silicon had the wrong sign, and no metal's line was checked. In our tests on a few gas molecules, this PAW file for Hf, with its frozen core, made Hf 4f shifts from the HfO₂ molecule's line about 0.3 eV (19%) larger than all-electron ΔSCF's in PySCF."], "members": [{"member": "H_i–H_i(-2)", "note": "The Hf is on or near a site of its own, 2.0 Å from the nearest part of the defect, and has 1 H at 2.02 Å and 7 O at 2.06 to 2.26 Å.", "r²SCAN": -0.58, "HSE06": -0.62, "PBEsol": -0.56}, {"member": "H_i–H_i(0)", "note": "The Hf is on or near a site of its own, 2.4 Å from the nearest part of the defect, and has 7 O at 2.08 to 2.26 Å and 1 H at 2.43 Å. It was chosen for its initial-state shift.", "r²SCAN": 0.14, "HSE06": 0.15, "PBEsol": 0.13}], "agreement": {"margin": 0.1, "all methods": {"on_each_member's_sign": {"agree": 2, "disagree": 0}, "on_each_pair's_order": {"agree": 1, "disagree": 0}}, "HSE06 against r²SCAN": {"on_each_member's_sign": {"agree": 2, "disagree": 0}, "on_each_pair's_order": {"agree": 1, "disagree": 0}, "mean_difference": -0.015, "mean_absolute_difference_as_percent_of_the_mean_size": 6.9, "mean_absolute_difference_in_changes_between_members_as_percent_of_their_mean_size": 6.9}, "PBEsol against r²SCAN": {"on_each_member's_sign": {"agree": 2, "disagree": 0}, "on_each_pair's_order": {"agree": 1, "disagree": 0}, "mean_difference": 0.005, "mean_absolute_difference_as_percent_of_the_mean_size": 4.2, "mean_absolute_difference_in_changes_between_members_as_percent_of_their_mean_size": 4.2}}}]}